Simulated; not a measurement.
{"property": "local vibrational modes of a defect", "host": "monoclinic ZrO₂", "formula": "ZrO2", "defect": "an interstitial H paired with an interstitial H", "symbol": "H_i–H_i", "charge": "0", "space_group_of_the_host": "P2_1/c", "series": ["Local modes of an interstitial H paired with another defect, in monoclinic ZrO₂", "Local modes of H_i–H_i in monoclinic ZrO₂, by charge", "Local modes of H_i–H_i(0) across hosts"], "method": "Every value is calculated by DFT, and not measured, in the plane-wave PAW program VASP 6.6.1, and is in the meta-GGA r²SCAN unless it's under another method's name. The cell has 72 sites, on the lattice of r²SCAN in our DFT code, with one mean-value k-point, a cutoff of 500 eV and the PAW files H_GW, O_GW_new and Zr_sv_GW. Each run began with a rough one in PBEsol. The form and spin that it starts from were the lowest at this charge in HSE06, in a search of many sites, shapes and spins in our DFT code, on an earlier build, in which this charge is stable for some Fermi levels. That leaves out states whose carrier spreads into the host's bands. Such a search misses a lower form in about 4% of cases. r²SCAN relaxed that start, and moved each light atom (H#2 and H#1) by ±0.02 Å along three axes. The other force constants began as the perfect supercell's in r²SCAN, with guessed springs for new bonds. Those that a local mode needs were then calculated, by further moves along it, until at least 95% of it lay along calculated moves. That analysis is by our own code. To compare methods, the screened hybrid HSE06 and the GGAs PBEsol and RPBE were each set to relax the defect in that cell, and to move it there along the highest of those modes, up to three (only the highest of a degenerate set), allowing for a small change in their shape. All keep that one lattice. Each method's own would change its values. A stretch's anharmonic levels solve Schrödinger's equation on r²SCAN's curve along that mode alone. That leaves out its coupling to bends, rotation and the neighbours' own motion, which matters most for H between two atoms or in a strong hydrogen bond. There is no dispersion term, spin–orbit coupling, temperature or zero-point expansion of the lattice.", "lab_check": "For modes of H, r²SCAN passed a check against 43 measured lines, mostly stretches, in Si, Ge, III–V and II–VI compounds and oxides. Taking the anharmonic fundamental where one is given, it was 3.3% off on average and 12% at worst, and its changes between defects in one host were 15% off, with the right sign in all 61 that were over 3%. Ten of those stretches have only a harmonic value, which was 5% too high on average. With the same anharmonic shifts, HSE06 was about 4% off (mostly too high), PBEsol 6% (mostly too low) and RPBE 3%. Over both H and heavier atoms, 45 isotope shifts were 4.6% off. Most of the measured lines were read in abstracts, reviews and tables, and no mode in a gap of the host's bands was among them.", "known_error": "In 95 defects in oxides, nitrides and other crystals with wide gaps, a cell of about twice this size changed local modes by 0.5% on average and 2.6% at most, but for one that relaxed otherwise. A 2×2×2 k-mesh changed those of about 120 defects by 0.2% on average and 3% at most. Harder PAW files at 950 eV changed 115 defects' modes by 0.5% on average and 7% at most. Moving every atom changed three defects' by at most 0.2%. A mode near a band's edge can count as local in one cell and not in another, and one can be missed if it's weakly localised, above all in a gap, or if it lies mostly on a displaced neighbour. Under 1,000 cm⁻¹ HSE06's values, which come from its forces, are now and then rough. ", "definitions": "A local mode here lies outside the perfect crystal's phonon bands (over 1% above their top, or in a gap and 2.5% clear of them), and has at least 30% of its kinetic energy on the light atoms and their neighbours. The defect's other atoms may have modes of their own, which are given apart, and only where they were calculated and lie over 2% above the bands. The point group is that of the atoms within about 3 Å of the defect, to 0.05 Å. Modes that it makes degenerate are given as one, at their mean, since the cell's shape and its k-points can split them, and can lower the point group too. Wavenumbers are harmonic unless they're called anharmonic, and are for each element's commonest isotope. Whether a mode shows in infrared absorption or Raman scattering isn't calculated. A light atom's force constants and own wavenumbers are with every other atom held, along its three principal axes, and aren't lines of a spectrum. Its quartiles are those of the wavenumbers among which its kinetic energy along that axis is shared once all atoms move. Inside the host's bands these are rough, since they rest mostly on the perfect crystal's force constants, and are no sharp lines. A small v is a vacancy.", "structure_in_r²SCAN": {"shape": "One H lies between the sites, with 1 H at 0.74 Å, 3 O at 1.93 to 2.23 Å and 1 Zr at 2.12 Å. One H lies between the sites, with 1 H at 0.74 Å, 2 O at 1.90 to 2.01 Å and 1 Zr at 2.06 Å. Those two atoms are 0.74 Å apart.", "point_group": "C1", "atoms_Å": {"H#1": "0.000 0.000 0.000", "H#2": "-0.212 -0.706 -0.100", "Zr#3": "1.018 -0.628 -1.747", "Zr#4": "0.587 -2.852 0.905"}, "largest_force_left_eV/Å": 0.005}, "electrons_in_r²SCAN": {"net_spin_μB": 0, "least_gap_within_one_spin_at_the_k_point_eV": 4.35, "energies_of_other_net_spins_above_it_unrelaxed_eV": {"2 μB": 4.36}}, "top_of_the_host's_phonon_bands_in_r²SCAN": "806 cm⁻¹, from the force constants of a perfect cell of 144 sites. Those lack the long-range field of the longest longitudinal optical waves, which may lie higher, or in a gap. Without that field a gap among the optical bands can also close, and a mode in it then isn't listed.", "local_modes": [{"r²SCAN_wavenumber_cm⁻¹": 4257, "degeneracy": 1, "lies": "428% above the host's phonon bands", "motion": "It mainly stretches H#2–H#1.", "shares_of_its_kinetic_energy": {"H#1": 0.51, "H#2": 0.49}, "moves_for_a_longest_of_1": {"H#1": "0.28 0.95 0.14", "H#2": "-0.29 -0.93 -0.11"}, "changes_of_bonds_with_those_moves": {"H#1–H#2": 1.98, "H#2–Zr#3": 0.12, "H#2–Zr#4": -0.66, "H#1–Zr#3": 0.26}, "isotopes_in_r²SCAN": [{"change": "D in place of H at H#2 and H#1", "wavenumber_cm⁻¹": 3012, "shift_cm⁻¹": -1245.6, "ratio_of_H's_to_D's": 1.414}], "anharmonic_in_r²SCAN": {"fundamental_cm⁻¹": 4026, "change_from_the_harmonic_%": -5.4, "first_overtone_cm⁻¹": 7818, "fundamental_with_D_cm⁻¹": 2896, "ratio_of_H's_to_D's": 1.39, "change_in_H#2–H#1_in_Å_and_energy_in_eV": ["-0.319 4.228", "-0.160 0.633", "0.000 0.000", "0.160 0.310", "0.319 0.933", "0.479 1.620", "0.638 2.284"]}, "by_method_cm⁻¹": {"r²SCAN": 4257, "HSE06": 4275, "PBEsol": 3944, "RPBE": 4179}, "methods'_range_as_%_of_their_mean": 7.9}, {"r²SCAN_wavenumber_cm⁻¹": 1219, "degeneracy": 1, "lies": "51% above the host's phonon bands", "motion": "The H₂ molecule both rattles and turns, and its turning is far from harmonic.", "shares_of_its_kinetic_energy": {"H#2": 0.96, "H#1": 0.02}, "moves_for_a_longest_of_1": {"H#1": "-0.04 -0.11 0.08", "H#2": "-0.65 0.00 0.76"}, "changes_of_bonds_with_those_moves": {"H#2–Zr#3": 1.0}, "isotopes_in_r²SCAN": [{"change": "D in place of H at H#2 and H#1", "wavenumber_cm⁻¹": 871, "shift_cm⁻¹": -347.1, "ratio_of_H's_to_D's": 1.398}], "by_method_cm⁻¹": {"r²SCAN": 1219, "HSE06": 1237, "PBEsol": 1184, "RPBE": 1186}, "methods'_range_as_%_of_their_mean": 4.4}, {"r²SCAN_wavenumber_cm⁻¹": 1061, "degeneracy": 1, "lies": "32% above the host's phonon bands", "motion": "The H₂ molecule both rattles and turns, and its turning is far from harmonic.", "shares_of_its_kinetic_energy": {"H#1": 0.92, "H#2": 0.05}, "moves_for_a_longest_of_1": {"H#1": "-0.40 0.21 0.89", "H#2": "0.14 0.18 0.01"}, "changes_of_bonds_with_those_moves": {"H#2–Zr#4": 0.11, "H#1–Zr#3": 1.0}, "isotopes_in_r²SCAN": [{"change": "D in place of H at H#2 and H#1", "no_value": "It then mixes with other modes, or no longer counts as local."}], "by_method_cm⁻¹": {"r²SCAN": 1061, "HSE06": 1088, "PBEsol": 1028, "RPBE": 1040}, "methods'_range_as_%_of_their_mean": 5.6}, {"r²SCAN_wavenumber_cm⁻¹": 952, "degeneracy": 1, "lies": "18% above the host's phonon bands", "motion": "The H₂ molecule mainly rattles as a whole.", "shares_of_its_kinetic_energy": {"H#2": 0.57, "H#1": 0.37}, "moves_for_a_longest_of_1": {"H#1": "0.16 0.75 -0.24", "H#2": "-0.38 0.91 -0.17"}, "changes_of_bonds_with_those_moves": {"H#2–Zr#4": 0.98}, "isotopes_in_r²SCAN": [{"change": "D in place of H at H#2 and H#1", "no_value": "It then mixes with other modes, or no longer counts as local."}]}], "light_atoms_in_r²SCAN": [{"atom": "H#2", "neighbours_Å": {"H#1": 0.743, "Zr#3": 2.057, "Zr#4": 2.501}, "principal_axes": [{"axis": "-0.29 -0.95 -0.10", "force_constant_eV/Å²": 34.5, "own_wavenumber_cm⁻¹": 3049}, {"axis": "0.66 -0.12 -0.74", "force_constant_eV/Å²": 5.34, "own_wavenumber_cm⁻¹": 1201}, {"axis": "-0.70 0.28 -0.66", "force_constant_eV/Å²": 1.41, "own_wavenumber_cm⁻¹": 617}], "harmonic_zero_point_energy_saved_by_D_meV": 76}, {"atom": "H#1", "neighbours_Å": {"H#2": 0.743, "Zr#3": 2.118}, "angle_between_them_°": 75, "principal_axes": [{"axis": "-0.27 -0.95 -0.15", "force_constant_eV/Å²": 35.5, "own_wavenumber_cm⁻¹": 3096}, {"axis": "-0.46 -0.01 0.89", "force_constant_eV/Å²": 3.92, "own_wavenumber_cm⁻¹": 1029}, {"axis": "-0.84 0.31 -0.44", "force_constant_eV/Å²": 0.76, "own_wavenumber_cm⁻¹": 453}], "harmonic_zero_point_energy_saved_by_D_meV": 71}], "bonds_by_method_Å": {"H#1–H#2": {"r²SCAN": 0.743, "HSE06": 0.747, "PBEsol": 0.774, "RPBE": 0.749}}, "host_crystal": {"primitive_cell_Å": ["5.1534 0.0000 -0.0098", "0.0000 5.2249 0.0000", "-0.8617 0.0000 5.2606"], "supercell_matrices": {"72 sites": [[-1, 1, 1], [-1, -1, 1], [1, 0, 2]]}}, "run_times": ["r²SCAN relaxation, force constants and local modes, in VASP, in the small cell (74 atoms): 1,800 s on 16 vCPUs (AMD EPYC).", "HSE06 relaxation and displacements, in VASP, in the small cell (74 atoms): 2,405 s on 32 vCPUs (AMD EPYC).", "PBEsol relaxation and displacements, in VASP, in the small cell (74 atoms): 703 s on 16 vCPUs (AMD EPYC).", "RPBE relaxation and displacements, in VASP, in the small cell (74 atoms): 727 s on 16 vCPUs (AMD EPYC).", "r²SCAN single point at another spin, in VASP, in the small cell (74 atoms): 214 s on 16 vCPUs (Intel Xeon)."]}